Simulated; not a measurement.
{"formula": "La2Au7Al3", "space_group": "P2/m", "property": "plasma frequency and Fermi velocity", "method": {"name": "r²SCAN", "program": "Our DFT code and BoltzTraP2 26.3.1", "known_error": "In our tests on 28 metals, its plasma frequencies missed the measured ones by 13% in the median and were mostly too high, most of all in the magnets Fe and FeSn, at 1.7 and 2.6 times the measured."}, "notes": ["BoltzTraP2 interpolated the bands from 4830 irreducible k-points. The sums over the Fermi surface are at 300 K, without spin–orbit coupling. The plasma frequency is Drude's, unscreened. All electrons are taken to have one mean free path λ, which isn't calculated. Correlations that make electrons heavier are left out."], "structure": {"cell": {"a": 5.796, "b": 4.481, "c": 9.337, "beta": 91.08}, "sites": [["La", "2m", 0.2324, 0, 0.7522], ["Au", "1b", 0, 0.5, 0], ["Au", "1e", 0.5, 0.5, 0], ["Au", "1f", 0, 0.5, 0.5], ["Au", "2m", 0.2605, 0, 0.1], ["Au", "2m", 0.2856, 0, 0.4112], ["Al", "1h", 0.5, 0.5, 0.5], ["Al", "2n", 0.2379, 0.5, 0.2482]], "relaxed_in": "r²SCAN", "starting_structure": "a guess, made by putting other elements into another crystal's structure, and relaxing or resizing it with learned potentials"}, "values": {"plasma_frequency_eV": 4.63, "rms_fermi_velocity_1e5_m_per_s": 6.2, "resistivity_times_mean_free_path_1e-16_ohm_m2": 15.1, "lowest_plasma_frequency_eV": 4.23, "highest_plasma_frequency_eV": 5.09, "resistivity_times_mean_free_path_along_best_axis_1e-16_ohm_m2": 13.4, "resistivity_times_mean_free_path_along_worst_axis_1e-16_ohm_m2": 17.0}, "ground_state": {"method": "r²SCAN", "program": "our DFT code", "energy_above_hull_meV_per_atom": 58, "magnetic_order": "none"}, "repeats": [{"of": "a sum over the Fermi surface", "report": ["Fermi surface at 300 K, on the structure that our DFT code relaxed, by BoltzTraP2 on VASP's bands in r²SCAN without spin–orbit coupling.", "The plasma frequency is 5.08 eV along b, 4.55 at 15° from the normal to the ab plane and 4.22 at 15° from a, with a root mean square of 4.63. The root-mean-square velocity is 6.22 × 10⁵ m/s. On its own k-mesh and at 300 K, this sum has 0.43 states per eV and atom at the Fermi level.", "With one mean free path for all electrons, the resistivity times that path is 13.4 × 10⁻¹⁶ Ω m² along b, 15.2 at 8° from [101] and 17.1 at 23° from a, with a harmonic mean of 15.1.", "Each run chooses its own uniform k-mesh, which here has 18,560 points, so part of any difference from another run may be the mesh's."], "run_times": {"this_calculation": ["BoltzTraP2, band interpolation and Boltzmann transport, 4 runs (12 atoms, 8 bands): from 5 s (95 irreducible k-points) to 21 s (1,702 irreducible k-points) on 4 vCPUs, summing to 44 s.", "BoltzTraP2, band interpolation and Boltzmann transport (12 atoms, 8 bands, 4,830 irreducible k-points): 69 s on 32 vCPUs (AMD EPYC)."]}}], "notes_on_the_results": {"notes": ["The plasma frequency is 5.09 eV along b, 4.53 at 15° from the normal to the ab plane and 4.23 at 15° from a, with a root mean square of 4.63. On their own k-mesh, these sums have 0.43 states per eV and atom at the Fermi level.", "The resistivity times λ is 13.4 × 10⁻¹⁶ Ω m² along b, 15.3 at 7° from [101] and 17.0 at 24° from a, with a harmonic mean of 15.1."]}, "run_times": {"this_property": ["Our DFT code, r²SCAN single point with band energies, 15 runs (12 atoms, 180 k-points): from 13 s (bands at 95 k-points) to 96 s (bands at 805 k-points) on 16 vCPUs, summing to 9.4 min.", "BoltzTraP2, band interpolation and Boltzmann transport, 4 runs (12 atoms, 8 bands): from 5 s (95 irreducible k-points) to 12 s (1,702 irreducible k-points) on 4 vCPUs (Intel Xeon), summing to 29 s.", "BoltzTraP2, band interpolation and Boltzmann transport (12 atoms, 8 bands, 4,830 irreducible k-points): 56 s on 32 vCPUs (AMD EPYC).", "Together these used 3.0 vCPU-hours."]}}